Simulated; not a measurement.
{"formula": "Ba3YRhO6", "space_group": "R-3c", "property": "orbital make-up of the electronic states", "method": {"name": "r²SCAN, with Löwdin's projections of the states", "program": "our DFT code", "known_error": "In our tests on 61 crystals, our DFT code and VASP agreed within 0.05 eV on a centre and 1 point on a share nine times in ten, but another choice of orbitals often changes a share by 10 to 60% of itself, and typically moves a centre by 0.1 eV, or by 0.3 for an early metal's d and 0.7 for a metal's p."}, "notes": ["Our DFT code projects the states on free atoms' orbitals, made orthogonal by Löwdin's method, and our own script averages over energy, so counts and shares are approximate.", "A shell's centre is the mean energy of the middle 80% of its filled states, over all its element's atoms, and its marks are the means around their 10% and 90% points. Its count includes its share of the bonds, so a formally empty shell has one too.", "What a shell has below the lowest energy that is counted, as in the 2s bands of N, O and F, is left out, so its count can be short.", "Energies are from the valence-band top, and states are counted down to −12 eV, or −17 for Ba 5p. A shell may have gaps between its marks, so its centre is a mean and needn't be a level. Weight in a distant band can pull a mark far out, and the centre too.", "The shares of the highest filled and the lowest empty state are means over any states that are degenerate with them. Those within 0.3 eV can differ, since a flatter band nearby can outweigh that state.", "The rest of the states lies in shells that aren't named, such as most elements' outer s, or in no orbital, as between the atoms. Most metals' empty p shells aren't projected on, so their neighbours' counts and shares take in part of that weight.", "The empty d shell of Ba is projected on for the shares, and not for the counts.", "The d shells of Ba and Y are wide enough to take in part of the neighbours' states, so their weight in the filled states can be too high.", "These states are calculated without spin–orbit coupling, which would split Ba 5p.", "The remaining notes are on the crystal's structure and ground state.", "In our tests on compounds of Rh, Ir, Pd, Pt or Au with oxygen or a halogen, the gap in r²SCAN was typically 30 to 50% narrower than HSE06's, which may itself be too wide."], "values": {"filled_shells": {"Ba 5p": {"electrons_per_atom": 5.8, "centre_eV": -11.71, "lower_mark_eV": -12.1, "upper_mark_eV": -10.5}, "Y 4d": {"electrons_per_atom": 1.3, "centre_eV": -3.14, "lower_mark_eV": -4.8, "upper_mark_eV": -1.4}, "Rh 4d": {"electrons_per_atom": 7.4, "centre_eV": -2.17, "lower_mark_eV": -4.5, "upper_mark_eV": -0.1}, "O 2p": {"electrons_per_atom": 5.1, "centre_eV": -2.7, "lower_mark_eV": -4.3, "upper_mark_eV": -1.2}}, "shares_within_0.3_eV_of_the_valence_band_top_percent": {"Rh 4d": 59, "O 2p": 34, "Ba 5d": 3, "Y 4d": 1, "the rest": 2}, "shares_within_0.3_eV_of_the_conduction_band_bottom_percent": {"Rh 4d": 50, "O 2p": 30, "Ba 5d": 10, "Y 4d": 2, "the rest": 8}, "shares_of_the_highest_filled_state_percent": {"Rh 4d": 50, "O 2p": 47, "Ba 5d": 2, "the rest": 2}, "shares_of_the_lowest_empty_state_percent": {"Rh 4d": 43, "O 2p": 22, "Ba 5d": 21, "Y 4d": 6, "the rest": 7}}, "structure": {"cell": {"a": 10.295, "c": 11.566}, "sites": [["Ba", "18e", 0.3677, 0, 0.25], ["Y", "6a", 0, 0, 0.25], ["Rh", "6b", 0, 0, 0], ["O", "36f", 0.0187, 0.1684, 0.3864]], "relaxed_in": "r²SCAN", "starting_structure": "a guess, made by putting other elements into another crystal's structure, and relaxing or resizing it with learned potentials"}, "ground_state": {"method": "r²SCAN", "program": "our DFT code", "energy_above_hull_meV_per_atom": 0, "magnetic_order": "none"}, "notes_on_the_results": {"notes": ["The highest energy at which Ba 5p holds most of the states is −11.22 eV, and the next band begins 6.20 eV above that."]}, "run_times": {"this_property": ["Our DFT code, r²SCAN single point with density of states, 2 runs (22 atoms, 4×4×4 k-mesh, 8×8×8 k-mesh for the density of states): 25 to 26 s each on 16 vCPUs (AMD EPYC).", "Of these, the runs added for the analysis of the shells (methods run: r²SCAN) used 6.7 vCPU-minutes.", "Of these, the runs added for the analysis of the band edges (methods run: r²SCAN) used 6.9 vCPU-minutes.", "A calculation may also rest on runs that weren't added for it."]}}